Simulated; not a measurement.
{"subject": "Diffusion of Re along the Σ11 (113)[1-10] symmetric tilt boundary of Ir (fcc)", "series": ["Solutes and the host's own atoms diffusing along the Σ11 (113)[1-10] symmetric tilt boundary of Ir (fcc), in which the moving element changes", "Diffusion of Re along grain boundaries of Ir (fcc), in which the boundary changes", "Diffusion of Re along the Σ11 (113)[1-10] symmetric tilt boundary of metals, in which the host changes"], "method": "Plane-wave PAW r²SCAN, at a cutoff of 570 eV, with no spin–orbit coupling, zero-point energy, tunnelling or entropy. The periodic cell has 154 sites and one defect, 9.0 Å from its images. Its size is fixed, as are the atoms at its second boundary, 12.9 Å away. The perfect crystal's cell has 108 sites, and meshes that are about as dense. A learned potential proposed the defect's forms and the hops between them, some of several atoms at once, within about 4.5 Å of the boundary. An optimiser of ours then relaxed on r²SCAN's forces the forms that might be lowest, and the forms and saddles of the lowest routes, aiming at 0.03 eV/Å, on 4 k-points and with a Gaussian smearing of 0.25 eV. Those runs had no spin. It passed by those of the host's hops that the potential, corrected by the case's DFT results, put about 0.3 eV or more under their route's top. Hops in which atoms pass from site to site in a ring round the cell were left out. Each relaxed hop was traced from end to end, in steps that move no atom by more than about 1 Å, so a short one may have no points but its ends and its top. No frequencies were calculated. Each energy is a single point on 28 k-points, with a search for lower electronic states, extrapolated from a smearing of 0.15 eV. There the program solves a few k-points and interpolates to the rest, and the search's trials take a coarser mesh. The other methods are such single points on r²SCAN's deciding structures, on 28 k-points, scaled to their own volume of Ir: PBEsol (330 eV, lengths × 0.9959) and RPBE (330 eV, lengths × 1.011). Lengths, charges and moments are r²SCAN's. A route is a chain of hops that carries Re on without end, at least partly along the named direction, and its migration barrier is its highest point over that defect's lowest form. A guest and its vacancy or extra atom travel together, within about half the cell's width, so routes on which they part are left out. Each activation energy counts from the lowest state in its own cell, so where the boundary binds the mover it can have a higher one than the crystal and still carry more. An activation energy adds the cost of forming that defect from the lowest state of Re in the same cell, with the host's atoms taken from or given to the perfect crystal.", "known_errors": "In random cases without a gap, a second search, twice as hard and on another potential, changed the easiest direction's value by 0.03 eV on average (2% of the mean value), and by over 0.1 eV in 4 of 32, and the other direction's by 0.02 eV on average (1% of the mean value), and by over 0.1 eV in 3 of 32. In tests, mostly of metals' grain boundaries, a new search in a cell of about twice the area changed the easiest direction's value by 0.15 eV on average (8% of the mean value), and by over 0.1 eV in 7 of 12, and the other direction's by 0.13 eV on average (6% of the mean value), and by over 0.1 eV in 3 of 11. One ordered boundary or interface at 0 K isn't a real one, which is more disordered and has many routes.", "lab_check": "This sort missed its lab check, of activation energies in metals. Differences between guests in one metal were off by 0.41 eV, or 148% of their measured size. Differences between metals' self-diffusion were off by 0.50 eV, or 54% of their measured size. Most guests' measurements are of the triple product, which includes segregation, and were compared with the route's top over the guest in the perfect crystal. The median of three of our higher-energy boundaries stood for a polycrystal. Each was taken in its easiest direction, though a real polycrystal needs the harder ones too.", "clean_boundary": {"method": "r²SCAN", "crystal": "fcc", "sigma": 11, "disorientation_deg": 50.48, "energy_J_m2": 0.605, "excess_volume_A": 0.13, "work_of_separation_J_m2": 5.66, "roomiest_hole_radius_A": 2.08, "roomiest_hole_radius_in_the_bulk_A": 1.92, "repeat_in_coincidence_cells": 1, "found_by": "A search of 2,755 trials on interatomic potentials, ranked by the learned PET-MAD, varied the grains' slide, the boundary's number of atoms and its repeat, at the crystal's composition. r²SCAN relaxed the lowest candidates, and this is the lowest of those that ended soundly, or the simplest that ties with it."}, "doubts": ["Some of these results are doubtful; see the notes after them."], "in_the_perfect_crystal": [{"defect": "Re on a site", "searched": {"PET-MAD": {"starts": 5, "forms": 1}, "r²SCAN": {"forms": 1}}, "forms": [{"form": "A", "Re": {"neighbours_A": {"Ir": [2.7, 2.7, 2.7, 2.7, 2.7, 2.7, 2.7, 2.7, 2.7, 2.7, 2.7, 2.7]}, "next_atom_beyond_those_A": 3.85, "Voronoi_volume_A3": 13.9, "from_the_nearest_Ir_site_A": 0.0, "Bader_charge_e": 0.84}, "over_the_lowest_form_eV": {"r²SCAN": 0.0}}], "lowest_form_over_the_lowest_state_of_Re_here_eV": {"r²SCAN": 0.0, "PBEsol": 0.0, "RPBE": 0.0}}, {"defect": "Re in place of Ir, with one Ir vacancy", "searched": {"PET-MAD": {"starts": 20, "forms": 6, "paths": 12}, "r²SCAN": {"forms": 4, "paths": 1}}, "forms": [{"form": "A", "Re": {"neighbours_A": {"Ir": [2.68, 2.68, 2.68, 2.68, 2.7, 2.7, 2.71, 2.71, 2.71, 2.71, 2.71, 2.74]}, "next_atom_beyond_those_A": 3.83, "Voronoi_volume_A3": 14.0, "from_the_nearest_Ir_site_A": 0.03, "Bader_charge_e": 0.85}, "emptiest_Ir_site_before_it_was_emptied": {"neighbours_A": {"Ir": [2.72, 2.72, 2.72, 2.72, 2.72, 2.72, 2.72, 2.72, 2.72, 2.72, 2.72, 2.72]}, "next_atom_beyond_those_A": 3.84, "Voronoi_volume_A3": 14.2}, "nearest_atom_to_that_site_now_A": 2.68, "Re_to_that_A": 5.4, "over_the_lowest_form_eV": {"r²SCAN": 0.0}}, {"form": "B", "Re": {"neighbours_A": {"Ir": [2.69, 2.69, 2.7, 2.7, 2.7, 2.7, 2.7, 2.7, 2.7, 2.7, 2.7, 2.7]}, "next_atom_beyond_those_A": 3.84, "Voronoi_volume_A3": 13.9, "from_the_nearest_Ir_site_A": 0.0, "Bader_charge_e": 0.84}, "emptiest_Ir_site_before_it_was_emptied": {"neighbours_A": {"Ir": [2.72, 2.72, 2.72, 2.72, 2.72, 2.72, 2.72, 2.72, 2.72, 2.72, 2.72, 2.72]}, "next_atom_beyond_those_A": 3.84, "Voronoi_volume_A3": 14.2}, "nearest_atom_to_that_site_now_A": 2.67, "Re_to_that_A": 7.19, "over_the_lowest_form_eV": {"r²SCAN": 0.03}}, {"form": "C", "Re": {"neighbours_A": {"Ir": [2.68, 2.68, 2.68, 2.68, 2.7, 2.7, 2.7, 2.7, 2.72, 2.72, 2.72, 2.72]}, "next_atom_beyond_those_A": 3.84, "Voronoi_volume_A3": 13.9, "from_the_nearest_Ir_site_A": 0.03, "Bader_charge_e": 0.83}, "emptiest_Ir_site_before_it_was_emptied": {"neighbours_A": {"Ir": [2.72, 2.72, 2.72, 2.72, 2.72, 2.72, 2.72, 2.72, 2.72, 2.72, 2.72, 2.72]}, "next_atom_beyond_those_A": 3.84, "Voronoi_volume_A3": 14.2}, "nearest_atom_to_that_site_now_A": 2.68, "Re_to_that_A": 3.81, "over_the_lowest_form_eV": {"r²SCAN": 0.09}}, {"form": "D", "Re": {"neighbours_A": {"Ir": [2.66, 2.66, 2.66, 2.66, 2.68, 2.69, 2.69, 2.71, 2.71, 2.71, 2.72]}, "next_atom_beyond_those_A": 3.8, "Voronoi_volume_A3": 14.7, "from_the_nearest_Ir_site_A": 0.02, "Bader_charge_e": 0.84}, "emptiest_Ir_site_before_it_was_emptied": {"neighbours_A": {"Ir": [2.72, 2.72, 2.72, 2.72, 2.72, 2.72, 2.72, 2.72, 2.72, 2.72, 2.72, 2.72]}, "next_atom_beyond_those_A": 3.84, "Voronoi_volume_A3": 14.2}, "nearest_atom_to_that_site_now_A": 2.66, "Re_to_that_A": 2.7, "over_the_lowest_form_eV": {"r²SCAN": 0.2}}], "lowest_form_over_the_lowest_state_of_Re_here_eV": {"r²SCAN": 1.61, "PBEsol": 1.86, "RPBE": 1.53}, "main_hops": [{"hop": 1, "between_forms": ["D", "D"], "atoms_that_move_A": [["Re", 2.68]], "Re_at_the_top": {"neighbours_A": {"Ir": [2.46, 2.46, 2.46, 2.46, 2.92, 2.92, 2.94, 2.94]}, "next_atom_beyond_those_A": 3.59, "Voronoi_volume_A3": 17.6, "Bader_charge_e": 0.88, "moment_muB": 1.01}, "top_over_its_two_ends_eV": {"r²SCAN": [3.18, 3.18]}, "top_over_the_lowest_form_eV": {"r²SCAN": 3.38}}], "lowest_route_in_any_direction": {"hops_in_a_repeat": 4, "repeat_A": 2.72, "highest_hop": 1, "migration_barrier_eV": {"r²SCAN": 3.38, "PBEsol": 3.6, "RPBE": 3.25}}}, {"defect": "Re as an interstitial, or on a site beside an interstitial Ir atom", "not_calculated": "The learned potential put this defect's forms, and any routes that it found, over 1 eV above another's."}], "at_the_boundary": [{"defect": "Re on a site", "searched": {"PET-MAD": {"starts": 20, "forms": 4}, "r²SCAN": {"forms": 4}}, "forms": [{"form": "A", "Re": {"height_A": 2.32, "neighbours_A": {"Ir": [2.64, 2.64, 2.65, 2.7, 2.7, 2.7, 2.71, 2.74, 2.74, 2.74, 2.74, 2.74]}, "next_atom_beyond_those_A": 3.82, "Voronoi_volume_A3": 13.9, "from_the_nearest_Ir_site_A": 0.02, "Bader_charge_e": 0.84}, "over_the_lowest_form_eV": {"r²SCAN": 0.0}}, {"form": "B", "Re": {"height_A": 3.54, "neighbours_A": {"Ir": [2.66, 2.66, 2.69, 2.69, 2.69, 2.7, 2.7, 2.7, 2.7, 2.72, 2.72, 2.72]}, "next_atom_beyond_those_A": 3.84, "Voronoi_volume_A3": 13.9, "from_the_nearest_Ir_site_A": 0.02, "Bader_charge_e": 0.83}, "over_the_lowest_form_eV": {"r²SCAN": 0.08}}], "lowest_form_over_the_lowest_state_of_Re_here_eV": {"r²SCAN": 0.0, "PBEsol": 0.0, "RPBE": 0.0}}, {"defect": "Re in place of Ir, with one Ir vacancy", "searched": {"PET-MAD": {"starts": 103, "forms": 80, "paths": 132}, "r²SCAN": {"forms": 22, "paths": 4, "further_tops_looked_at": 2}}, "forms": [{"form": "A", "Re": {"height_A": 3.52, "neighbours_A": {"Ir": [2.65, 2.66, 2.67, 2.69, 2.7, 2.7, 2.71, 2.71, 2.71, 2.72, 2.72, 2.75]}, "next_atom_beyond_those_A": 3.81, "Voronoi_volume_A3": 13.9, "from_the_nearest_Ir_site_A": 0.04, "Bader_charge_e": 0.85}, "emptiest_Ir_site_before_it_was_emptied": {"height_A": 1.29, "neighbours_A": {"Ir": [2.58, 2.67, 2.67, 2.67, 2.67, 2.68, 2.72, 2.72, 2.76, 2.76, 2.8]}, "next_atom_beyond_those_A": 3.75, "Voronoi_volume_A3": 14.6}, "nearest_atom_to_that_site_now_A": 2.49, "Re_to_that_A": 5.38, "over_the_lowest_form_eV": {"r²SCAN": 0.0}}, {"form": "B", "Re": {"height_A": 2.31, "neighbours_A": {"Ir": [2.63, 2.64, 2.65, 2.7, 2.7, 2.7, 2.72, 2.74, 2.74, 2.74, 2.75, 2.75]}, "next_atom_beyond_those_A": 3.82, "Voronoi_volume_A3": 14.0, "from_the_nearest_Ir_site_A": 0.03, "Bader_charge_e": 0.84}, "emptiest_Ir_site_before_it_was_emptied": {"height_A": 1.29, "neighbours_A": {"Ir": [2.58, 2.67, 2.67, 2.67, 2.67, 2.68, 2.72, 2.72, 2.76, 2.76, 2.8]}, "next_atom_beyond_those_A": 3.75, "Voronoi_volume_A3": 14.6}, "nearest_atom_to_that_site_now_A": 2.49, "Re_to_that_A": 5.15, "over_the_lowest_form_eV": {"r²SCAN": 0.02}}, {"form": "C", "Re": {"height_A": 2.3, "neighbours_A": {"Ir": [2.63, 2.64, 2.66, 2.68, 2.69, 2.7, 2.71, 2.74, 2.74, 2.74, 2.75, 2.75]}, "next_atom_beyond_those_A": 3.81, "Voronoi_volume_A3": 13.9, "from_the_nearest_Ir_site_A": 0.04, "Bader_charge_e": 0.83}, "emptiest_Ir_site_before_it_was_emptied": {"height_A": 1.29, "neighbours_A": {"Ir": [2.58, 2.67, 2.67, 2.67, 2.67, 2.68, 2.72, 2.72, 2.76, 2.76, 2.8]}, "next_atom_beyond_those_A": 3.75, "Voronoi_volume_A3": 14.6}, "nearest_atom_to_that_site_now_A": 2.53, "Re_to_that_A": 4.35, "over_the_lowest_form_eV": {"r²SCAN": 0.03}}, {"form": "D", "Re": {"height_A": 1.31, "neighbours_A": {"Ir": [2.54, 2.59, 2.6, 2.63, 2.63, 2.64, 2.7, 2.75, 2.77, 2.79]}, "next_atom_beyond_those_A": 3.69, "Voronoi_volume_A3": 15.3, "from_the_nearest_Ir_site_A": 0.03, "Bader_charge_e": 0.85}, "emptiest_Ir_site_before_it_was_emptied": {"height_A": 1.29, "neighbours_A": {"Ir": [2.58, 2.67, 2.67, 2.67, 2.67, 2.68, 2.72, 2.72, 2.76, 2.76, 2.8]}, "next_atom_beyond_those_A": 3.75, "Voronoi_volume_A3": 14.6}, "nearest_atom_to_that_site_now_A": 2.49, "Re_to_that_A": 2.71, "over_the_lowest_form_eV": {"r²SCAN": 0.18}}, {"form": "E", "Re": {"height_A": 2.32, "neighbours_A": {"Ir": [2.65, 2.65, 2.67, 2.68, 2.68, 2.68, 2.7, 2.71, 2.71, 2.74, 2.75]}, "next_atom_beyond_those_A": 3.79, "Voronoi_volume_A3": 14.9, "from_the_nearest_Ir_site_A": 0.03, "Bader_charge_e": 0.83}, "emptiest_Ir_site_before_it_was_emptied": {"height_A": 1.29, "neighbours_A": {"Ir": [2.58, 2.67, 2.67, 2.67, 2.67, 2.68, 2.72, 2.72, 2.76, 2.76, 2.8]}, "next_atom_beyond_those_A": 3.75, "Voronoi_volume_A3": 14.6}, "nearest_atom_to_that_site_now_A": 2.5, "Re_to_that_A": 2.66, "over_the_lowest_form_eV": {"r²SCAN": 0.19}}, {"form": "F", "Re": {"height_A": 1.32, "neighbours_A": {"Ir": [2.56, 2.59, 2.59, 2.66, 2.67, 2.69, 2.69, 2.73, 2.73, 2.74]}, "next_atom_beyond_those_A": 3.76, "Voronoi_volume_A3": 15.2, "from_the_nearest_Ir_site_A": 0.03, "Bader_charge_e": 0.85}, "emptiest_Ir_site_before_it_was_emptied": {"height_A": 2.34, "neighbours_A": {"Ir": [2.67, 2.67, 2.68, 2.72, 2.72, 2.74, 2.74, 2.74, 2.74, 2.74, 2.75, 2.75]}, "next_atom_beyond_those_A": 3.82, "Voronoi_volume_A3": 14.3}, "nearest_atom_to_that_site_now_A": 2.61, "Re_to_that_A": 2.66, "over_the_lowest_form_eV": {"r²SCAN": 0.52}}], "lowest_form_over_the_lowest_state_of_Re_here_eV": {"r²SCAN": 1.46, "PBEsol": 1.68, "RPBE": 1.37}, "main_hops": [{"hop": 1, "between_forms": ["D", "D"], "atoms_that_move_A": [["Re", 2.69]], "Re_at_the_top": {"height_A": 1.01, "neighbours_A": {"Ir": [2.46, 2.49, 2.56, 2.58, 2.63, 2.65]}, "next_atom_beyond_those_A": 2.95, "Voronoi_volume_A3": 16.9, "Bader_charge_e": 0.85}, "top_over_its_two_ends_eV": {"r²SCAN": [1.44, 1.44]}, "top_over_the_lowest_form_eV": {"r²SCAN": 1.62}}, {"hop": 2, "between_forms": ["E", "F"], "atoms_that_move_A": [["Re", 2.64]], "Re_at_the_top": {"height_A": 1.7, "neighbours_A": {"Ir": [2.46, 2.46, 2.53, 2.53]}, "next_atom_beyond_those_A": 2.87, "Voronoi_volume_A3": 17.3, "Bader_charge_e": 0.83, "moment_muB": 0.75}, "top_over_its_two_ends_eV": {"r²SCAN": [2.97, 2.65]}, "top_over_the_lowest_form_eV": {"r²SCAN": 3.16}}], "lowest_route_along_[1-10]": {"hops_in_a_repeat": 7, "repeat_A": {"[1-10]": 2.72, "[33-2]": 0.0}, "highest_hop": 1, "migration_barrier_eV": {"r²SCAN": 1.62, "PBEsol": 1.63, "RPBE": 1.53}}, "lowest_route_along_[33-2]": {"hops_in_a_repeat": 8, "repeat_A": {"[1-10]": 1.36, "[33-2]": 4.51}, "highest_hop": 2, "migration_barrier_eV": {"r²SCAN": 3.16, "PBEsol": 3.22, "RPBE": 2.98}}}, {"defect": "Re as an interstitial, or on a site beside an interstitial Ir atom", "not_calculated": "The learned potential put this defect's forms, and any routes that it found, over 1 eV above another's."}], "result": {"in the perfect crystal": {"carried_in_r²SCAN_by": "Re in place of Ir, with one Ir vacancy", "activation_energy_eV": {"r²SCAN": 4.99, "PBEsol": 5.46, "RPBE": 4.78}}, "along [1-10]": {"carried_in_r²SCAN_by": "Re in place of Ir, with one Ir vacancy", "activation_energy_eV": {"r²SCAN": 3.08, "PBEsol": 3.31, "RPBE": 2.89}}, "along [33-2]": {"carried_in_r²SCAN_by": "Re in place of Ir, with one Ir vacancy", "activation_energy_eV": {"r²SCAN": 4.62, "PBEsol": 4.89, "RPBE": 4.35}}, "segregation_energy_eV_negative_if_bound": {"r²SCAN": -0.05, "PBEsol": -0.05, "RPBE": -0.05}, "easiest_top_over_the_lowest_state_in_the_perfect_crystal_eV": {"r²SCAN": 3.03, "PBEsol": 3.26, "RPBE": 2.85}, "easiest_direction_less_the_perfect_crystal_eV": {"r²SCAN": -1.91, "PBEsol": -2.14, "RPBE": -1.89}, "agreement": "The methods agree on the sign. In r²SCAN, PBEsol and RPBE the activation energy is lower along the boundary. They span 0.25 eV, or 12% of the largest.", "with_the_segregation_energy_counted": {"about": "That difference plus the segregation energy is the change in the activation energy of the flux of Re, while it's dilute and in equilibrium with the perfect crystal. A strongly bound one soon fills its sites, and then gains less.", "easiest_direction_less_the_perfect_crystal_eV": {"r²SCAN": -1.96, "PBEsol": -2.19, "RPBE": -1.93}, "agreement": "The methods agree on the sign. In r²SCAN, PBEsol and RPBE that flux has a lower activation energy along the boundary. They span 0.26 eV, or 12% of the largest."}, "log10_rates": {"about": "The common logarithm of (kT/h) exp(−E/kT), per second, with that activation energy as E. The prefactor is assumed, and entropies and correlation are left out, so it may be off by a few powers of ten.", "at_100_C": {"easiest direction": {"r²SCAN": -28.7, "PBEsol": -31.8, "RPBE": -26.1, "spread": 5.7}, "perfect crystal": {"r²SCAN": -54.5, "PBEsol": -60.9, "RPBE": -51.7, "spread": 9.2}}, "at_400_C": {"easiest direction": {"r²SCAN": -9.9, "PBEsol": -11.6, "RPBE": -8.5, "spread": 3.1}, "perfect crystal": {"r²SCAN": -24.2, "PBEsol": -27.7, "RPBE": -22.6, "spread": 5.1}}}}, "structures": {"of": "Re in place of Ir, with one Ir vacancy, at the boundary, relaxed in r²SCAN", "cell_A": [[9.5158, -4.5086, 0.0], [0.0, 9.0173, 0.0], [0.0, 0.0, 25.7641]], "boundary_at_z_A": 12.88, "symbols": "Ir Ir Ir Ir Ir Ir Ir Ir Ir Ir Ir Ir Ir Ir Ir Ir Ir Ir Ir Ir Ir Ir Ir Ir Ir Ir Ir Ir Ir Ir Ir Ir Ir Ir Ir Ir Ir Ir Ir Ir Ir Ir Ir Ir Ir Ir Ir Ir Ir Ir Ir Ir Ir Ir Ir Ir Ir Ir Ir Ir Ir Ir Ir Ir Ir Ir Ir Ir Ir Ir Ir Ir Ir Ir Ir Ir Ir Ir Ir Ir Ir Ir Ir Ir Ir Ir Ir Ir Ir Ir Ir Ir Ir Ir Ir Ir Ir Ir Ir Ir Ir Ir Ir Ir Ir Ir Ir Ir Ir Ir Ir Ir Ir Ir Ir Ir Ir Ir Ir Ir Ir Ir Ir Ir Ir Ir Ir Ir Ir Ir Ir Ir Ir Ir Ir Ir Ir Ir Ir Ir Ir Ir Ir Ir Ir Ir Ir Ir Ir Ir Ir Ir Re", "lowest_form_A": [[0.68, 2.23, 0.0], [2.04, 0.2, 1.29], [2.04, 0.2, 24.47], [2.04, 6.74, 0.0], [3.4, 4.71, 1.29], [3.4, 4.71, 24.47], [3.4, 2.23, 0.0], [4.76, 0.2, 1.29], [4.76, 0.2, 24.47], [4.76, 6.74, 0.0], [6.12, 4.71, 1.29], [6.12, 4.71, 24.47], [6.12, 2.23, 0.0], [7.48, 0.2, 1.29], [7.48, 0.2, 24.47], [7.48, 6.74, 0.0], [8.84, 4.71, 1.29], [8.84, 4.71, 24.47], [8.84, 2.23, 0.0], [10.2, 0.2, 1.29], [10.2, 0.2, 24.47], [2.04, 2.67, 2.35], [0.68, 0.62, 3.56], [3.4, 3.07, 4.71], [2.04, 1.03, 5.88], [2.05, 3.49, 7.04], [0.67, 1.43, 8.2], [2.05, 1.86, 10.54], [2.03, 4.32, 11.58], [3.41, 2.26, 12.87], [2.05, 4.3, 14.17], [2.04, 1.84, 15.21], [3.4, 3.89, 16.44], [0.68, 1.44, 17.57], [2.04, 3.48, 18.74], [2.04, 1.02, 19.89], [3.4, 3.07, 21.06], [0.68, 0.62, 22.2], [2.04, 2.67, 23.42], [3.4, 7.18, 2.35], [2.04, 5.13, 3.56], [4.76, 7.58, 4.7], [3.4, 5.53, 5.86], [3.4, 7.98, 7.02], [2.06, 5.93, 8.21], [4.77, 8.4, 9.35], [3.42, 6.36, 10.54], [3.42, 8.83, 11.59], [4.77, 6.81, 12.86], [3.41, 8.81, 14.15], [3.4, 6.35, 15.21], [4.77, 8.4, 16.41], [2.04, 5.94, 17.57], [3.41, 7.99, 18.72], [3.4, 5.53, 19.89], [4.76, 7.58, 21.06], [2.04, 5.13, 22.2], [3.4, 7.18, 23.42], [4.76, 2.67, 2.34], [3.4, 0.62, 3.56], [6.12, 3.07, 4.69], [4.76, 1.03, 5.88], [4.75, 3.48, 7.04], [3.4, 1.46, 8.21], [6.1, 3.9, 9.34], [4.77, 1.84, 10.55], [4.77, 4.32, 11.59], [6.12, 2.28, 12.88], [4.75, 4.3, 14.17], [4.77, 1.84, 15.2], [6.12, 3.89, 16.43], [3.4, 1.43, 17.57], [4.76, 3.48, 18.74], [4.76, 1.02, 19.89], [6.12, 3.07, 21.07], [3.4, 0.62, 22.2], [4.76, 2.67, 23.42], [6.12, 7.18, 2.35], [4.76, 5.13, 3.56], [7.47, 7.58, 4.7], [6.12, 5.54, 5.88], [6.12, 8.01, 7.03], [4.75, 5.93, 8.21], [7.43, 8.41, 9.36], [6.12, 6.39, 10.56], [7.47, 6.81, 12.86], [6.12, 8.82, 14.08], [6.12, 6.36, 15.18], [7.47, 8.4, 16.41], [4.76, 5.94, 17.56], [6.12, 7.99, 18.73], [6.12, 5.53, 19.89], [7.48, 7.58, 21.06], [4.76, 5.13, 22.2], [6.12, 7.18, 23.42], [7.48, 2.67, 2.34], [6.12, 0.62, 3.56], [8.84, 3.07, 4.7], [7.48, 1.03, 5.88], [7.47, 3.48, 7.02], [6.12, 1.44, 8.23], [8.85, 3.89, 9.33], [7.46, 1.82, 10.55], [7.48, 4.31, 11.59], [8.83, 2.26, 12.86], [7.48, 4.3, 14.16], [7.47, 1.84, 15.2], [8.84, 3.89, 16.43], [6.12, 1.44, 17.56], [7.48, 3.48, 18.74], [7.48, 1.02, 19.89], [8.84, 3.07, 21.06], [6.12, 0.62, 22.2], [7.48, 2.67, 23.42], [8.84, 7.18, 2.34], [7.48, 5.13, 3.56], [10.18, 7.58, 4.7], [8.83, 5.54, 5.87], [8.83, 8.0, 7.03], [7.47, 5.95, 8.2], [10.22, 8.4, 9.33], [8.81, 6.37, 10.55], [8.81, 8.81, 11.57], [10.2, 6.78, 12.88], [8.83, 8.81, 14.14], [8.83, 6.35, 15.21], [10.2, 8.4, 16.42], [7.47, 5.94, 17.56], [8.83, 7.99, 18.72], [8.84, 5.53, 19.89], [10.2, 7.58, 21.06], [7.48, 5.13, 22.2], [8.84, 7.18, 23.42], [10.2, 2.67, 2.35], [8.84, 0.62, 3.56], [11.56, 3.07, 4.72], [10.2, 1.02, 5.88], [10.19, 3.5, 7.02], [8.84, 1.44, 8.2], [11.57, 3.9, 9.33], [10.19, 1.84, 10.54], [10.2, 4.3, 11.59], [11.56, 2.27, 12.87], [10.19, 4.3, 14.17], [10.2, 1.84, 15.21], [11.56, 3.89, 16.42], [8.84, 1.44, 17.56], [10.2, 3.48, 18.74], [10.2, 1.02, 19.89], [11.56, 3.07, 21.06], [8.84, 0.62, 22.2], [10.2, 2.67, 23.42], [3.41, 3.87, 9.36]], "top_of_the_easiest_route_A": [[0.68, 2.23, 0.0], [2.04, 0.2, 1.29], [2.04, 0.2, 24.47], [2.04, 6.74, 0.0], [3.4, 4.71, 1.29], [3.4, 4.71, 24.47], [3.4, 2.23, 0.0], [4.76, 0.2, 1.29], [4.76, 0.2, 24.47], [4.76, 6.74, 0.0], [6.12, 4.71, 1.29], [6.12, 4.71, 24.47], [6.12, 2.23, 0.0], [7.48, 0.2, 1.29], [7.48, 0.2, 24.47], [7.48, 6.74, 0.0], [8.84, 4.71, 1.29], [8.84, 4.71, 24.47], [8.84, 2.23, 0.0], [10.2, 0.2, 1.29], [10.2, 0.2, 24.47], [2.04, 2.67, 2.35], [0.68, 0.63, 3.56], [3.41, 3.08, 4.69], [2.05, 1.05, 5.87], [2.05, 3.51, 7.03], [0.7, 1.47, 8.21], [3.42, 3.94, 9.37], [2.08, 1.99, 10.62], [3.44, 2.17, 12.93], [1.99, 4.26, 14.11], [2.02, 1.8, 15.22], [3.38, 3.86, 16.41], [0.66, 1.4, 17.57], [2.04, 3.46, 18.72], [2.03, 1.0, 19.89], [3.4, 3.06, 21.06], [0.68, 0.61, 22.2], [2.04, 2.66, 23.42], [3.4, 7.18, 2.34], [2.04, 5.14, 3.56], [4.77, 7.59, 4.7], [3.41, 5.55, 5.87], [3.41, 8.02, 7.02], [2.04, 5.98, 8.2], [4.78, 8.47, 9.32], [3.44, 6.43, 10.44], [3.42, 8.86, 11.59], [4.74, 6.75, 12.84], [3.37, 8.73, 14.17], [3.39, 6.29, 15.22], [4.74, 8.36, 16.42], [2.03, 5.91, 17.56], [3.38, 7.96, 18.74], [3.39, 5.51, 19.89], [4.75, 7.56, 21.06], [2.04, 5.12, 22.2], [3.4, 7.17, 23.42], [4.76, 2.67, 2.35], [3.4, 0.63, 3.56], [6.12, 3.09, 4.7], [4.76, 1.05, 5.87], [4.77, 3.51, 7.02], [3.41, 1.5, 8.2], [6.12, 3.92, 9.35], [4.76, 1.92, 10.56], [6.14, 2.26, 12.87], [4.7, 4.28, 13.93], [4.75, 1.81, 15.2], [6.09, 3.86, 16.41], [3.39, 1.4, 17.56], [4.74, 3.46, 18.72], [4.75, 1.0, 19.89], [6.11, 3.06, 21.06], [3.39, 0.61, 22.2], [4.76, 2.66, 23.42], [6.13, 7.18, 2.35], [4.76, 5.14, 3.56], [7.49, 7.6, 4.71], [6.13, 5.55, 5.87], [6.13, 8.02, 7.02], [4.79, 5.98, 8.2], [7.49, 8.42, 9.33], [6.14, 6.36, 10.53], [6.12, 8.84, 11.59], [7.46, 6.75, 12.86], [6.1, 8.76, 14.16], [6.08, 6.3, 15.19], [7.46, 8.36, 16.42], [4.74, 5.91, 17.55], [6.1, 7.96, 18.74], [6.1, 5.51, 19.89], [7.47, 7.56, 21.06], [4.75, 5.12, 22.2], [6.12, 7.17, 23.42], [7.48, 2.68, 2.35], [6.12, 0.63, 3.56], [8.84, 3.09, 4.71], [7.48, 1.04, 5.86], [7.49, 3.51, 7.02], [6.13, 1.48, 8.19], [8.86, 3.9, 9.34], [7.47, 1.88, 10.54], [7.47, 4.32, 11.58], [8.85, 2.25, 12.86], [7.44, 4.26, 14.14], [7.45, 1.81, 15.21], [8.81, 3.86, 16.42], [6.1, 1.4, 17.57], [7.46, 3.46, 18.74], [7.47, 1.0, 19.9], [8.82, 3.06, 21.06], [6.11, 0.61, 22.2], [7.48, 2.66, 23.42], [8.84, 7.18, 2.35], [7.49, 5.14, 3.56], [10.21, 7.6, 4.71], [8.85, 5.55, 5.87], [8.85, 8.02, 7.03], [7.5, 5.96, 8.2], [10.22, 8.43, 9.34], [8.87, 6.38, 10.55], [8.84, 8.82, 11.59], [10.16, 6.76, 12.89], [8.83, 8.77, 14.16], [8.81, 6.32, 15.23], [10.16, 8.36, 16.46], [7.45, 5.91, 17.56], [8.82, 7.96, 18.75], [8.83, 5.51, 19.89], [10.2, 7.56, 21.06], [7.47, 5.12, 22.2], [8.84, 7.17, 23.42], [10.2, 2.68, 2.35], [8.84, 0.63, 3.56], [11.56, 3.08, 4.7], [10.21, 1.04, 5.87], [10.21, 3.51, 7.02], [8.84, 1.45, 8.2], [11.58, 3.94, 9.34], [10.22, 1.82, 10.55], [10.22, 4.33, 11.6], [11.57, 2.2, 12.84], [10.17, 4.28, 14.17], [10.18, 1.8, 15.22], [11.54, 3.85, 16.43], [8.82, 1.41, 17.56], [10.18, 3.45, 18.74], [10.19, 1.0, 19.89], [11.55, 3.05, 21.06], [8.83, 0.61, 22.2], [10.19, 2.66, 23.42], [3.07, 4.47, 11.87]]}, "notes_on_the_results": {"doubts": ["For Re in place of Ir, with one Ir vacancy, in the perfect crystal: the final single point at its highest point in any direction is magnetic, which lowers it by 0.19 eV in r²SCAN and 0.07 eV in RPBE, and it wasn't relaxed in that state."]}, "run_times": ["search for forms and paths on the learned potential PET-MAD, 13 runs (107 to 154 atoms): 2 to 4,530 s each on 8 vCPUs (AMD EPYC, Intel Xeon).", "search for forms and paths on the learned potential PET-MAD, 2 runs (153 to 155 atoms): 636 to 6,237 s each on 16 vCPUs (AMD EPYC).", "force constants on the learned potential PET-MAD, from which DFT's optimiser starts, 9 runs (153 to 154 atoms): 77 to 251 s each on 8 vCPUs (AMD EPYC, Intel Xeon).", "r²SCAN relaxations of forms, paths and saddles in the DFT code, 10 runs (153 to 154 atoms): 28 to 106 s each on one H100.", "r²SCAN single point, with a search for lower electronic states, in the DFT code, 10 runs (153 to 154 atoms): 70 to 117 s each on one H100.", "PBEsol stresses of the perfect crystal, for its lattice, in the DFT code (1 atoms): 5 s on 16 vCPUs (AMD EPYC).", "PBEsol single point, with a search for lower electronic states, in the DFT code, 5 runs (153 to 154 atoms): 25 to 41 s each on one H100.", "RPBE stresses of the perfect crystal, for its lattice, in the DFT code (1 atoms): 5 s on 16 vCPUs (AMD EPYC).", "RPBE single point, with a search for lower electronic states, in the DFT code, 5 runs (153 to 154 atoms): 25 to 36 s each on one H100.", "r²SCAN single point, with a search for lower electronic states, in the DFT code, 8 runs (107 to 154 atoms): 41 to 67 s each on one H200.", "PBEsol single point, with a search for lower electronic states, in the DFT code (154 atoms): 23 s on one H200.", "RPBE single point, with a search for lower electronic states, in the DFT code (154 atoms): 34 s on one H200.", "r²SCAN relaxations of forms, paths and saddles in the DFT code, 5 runs (107 to 108 atoms): 296 to 993 s each on 8 vCPUs (AMD EPYC).", "PBEsol single point, with a search for lower electronic states, in the DFT code, 5 runs (107 to 108 atoms): 193 to 573 s each on 8 vCPUs (AMD EPYC, Intel Xeon).", "RPBE single point, with a search for lower electronic states, in the DFT code, 5 runs (107 to 108 atoms): 237 to 641 s each on 8 vCPUs (AMD EPYC, Intel Xeon)."]}